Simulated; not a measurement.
{"formula": "LaVSn3", "space_group": "P6_3/mmc", "property": "magnetic ordering temperature, exchange couplings and magnons", "method": {"name": "r²SCAN linear response, with a classical Monte Carlo", "program": "The DFT code and UppASD 6.0.2"}, "notes": ["The spins are turned slightly, with all the electrons free to relax, and the energy is mapped on E = −Σ J e·e over pairs of unit vectors, so a positive J favours parallel spins.", "The Curie–Weiss temperature is much rougher than an ordering temperature, and can have the wrong sign where couplings compete.", "A coupling's neighbours are the number of such pairs that an atom of its first site has, on average.", "The values leave out spin–orbit coupling.", "The remaining notes are on the crystal's structure and ground state.", "r²SCAN can give a metal moments that are too large, or that the real one lacks, and can choose the wrong order."], "caution": "Some of these results are doubtful; see the notes after them.", "structure": {"cell": {"a": 6.883, "c": 6.096}, "sites": [["La", "2c", "1/3", "2/3", 0.25], ["V", "2a", 0, 0, 0], ["Sn", "6h", 0.8085, 0.617, 0.25]], "relaxed_in": "r²SCAN", "starting_structure": "a guess, made by putting other elements into another crystal's structure, and relaxing or resizing it with learned potentials"}, "values": {"neel_temperature_K": 875, "mean_field_temperature_K": 1300, "curie_weiss_temperature_K": -638, "model_keeps_the_order": true, "magnon_bandwidth_meV": 444, "fastest_magnon_speed_km_per_s": 140, "mean_spins_with_what_they_induce_μB": {"V": 1.77}, "chief_couplings": [{"pair": "V–V", "distance_Å": 3.05, "neighbours": 2, "spins": "opposed", "J_meV": -103.1}, {"pair": "V–V", "distance_Å": 6.1, "neighbours": 2, "spins": "parallel", "J_meV": 3.1}, {"pair": "V–V", "distance_Å": 6.88, "neighbours": 6, "spins": "parallel", "J_meV": 15.2}, {"pair": "V–V", "distance_Å": 7.53, "neighbours": 12, "spins": "opposed", "J_meV": -3.5}, {"pair": "V–V", "distance_Å": 9.19, "neighbours": 12, "spins": "parallel", "J_meV": -1.2}]}, "ground_state": {"method": "r²SCAN", "program": "dft", "energy_above_hull_meV_per_atom": 33, "magnetic_order": "antiferromagnetic"}, "notes_on_the_results": {"notes": ["In this calculation it is a metal.", "All of one atom's couplings add up to: V +335 meV. In such a sum each counts as positive where it favours this order. The model fades them out between 12 and 24 Å, and each sum is of the faded ones, though the chief couplings are given whole. In the model, parallel spins lie 250 meV per spin above this order, with the structure held.", "In the model this order is stable against every small turn, so no spiral, canting or other order lies lower.", "The magnons are from linear spin-wave theory without anisotropy. The higher magnons would be broadened by the electrons' spin flips.", "The response is on a k-mesh of 392 points, with a smearing of 0.1 eV.", "A metal's distant couplings converge slowly. In our test on 142 metals of up to 16 atoms, by the force theorem, a k-mesh 1.5 times as fine, with the couplings faded out by 36 Å, changed the mean-field temperature by a median 1%. It changed those stiffnesses and magnon speeds that we would give as values by a median 3%, and one in ten by over 14%, and it reversed the order's stability against small turns in 9 of the metals."]}, "run_times": {"this_property": ["r²SCAN single point (10 atoms, 80 k-points, spin-polarised, light settings): 15 s on 4 vCPUs (Intel Xeon).", "r²SCAN single point with exchange couplings (10 atoms, 392 k-points, spin-polarised): 7.3 min on 8 vCPUs (Intel Xeon).", "UppASD, classical Heisenberg Monte Carlo temperature scan with the model's ground state and spin waves (2 spins and 452 couplings per cell, supercells of some thousands of spins): 3.5 min on 2 vCPUs (Intel Xeon).", "Together these used 67 vCPU-minutes."]}}